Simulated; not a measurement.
{"material": "Im-3m K(110) on F-43m SiC(110)", "family": "metals on semiconductors and insulators", "design": {"substrate": "SiC", "film": "K", "fit": 1}, "method": "One abrupt interface between two stoichiometric slabs in vacuum, at 0 K, with the film strained to the substrate. Indices are on the axes of each space group's standard setting. Each crystal was relaxed beforehand in r²SCAN+rVV10 in VASP. The learned potential PET-MAD ranked its faces and endings, and with D3 chose the arrangement, and but for magnetic metals and some other magnets set the film's thinning and inner displacements and each slab's far face, which DFT holds as they are. r²SCAN+rVV10 in our DFT code (PAW, 480 eV, dipole correction) relaxed up to 6 Å on each side of the interface, and the same atoms of each slab alone, for up to three pairs of endings. The values are those of the pair with the highest work of separation less the cost of its two cuts, which is the potential's less what the bare slabs gain in DFT. Band edges are those of the unstrained bulk crystals in HSE06, plus any spin–orbit shift from r²SCAN in VASP, lined up by the atoms' potentials in each slab's middle, and followed to the interface along any field there.", "check_against_measurements": {"summary": "The barriers were compared with published measurements on 249 pairs, whatever face was measured and with a pair's two barriers related by its measured gap, and were 0.45 eV off for electrons and 0.53 for holes (root mean square), with the largest misses on wide gaps. Their differences between two substrates under one metal beat predicting none, though for electrons only narrowly without the gaps of over 5 eV, but those between two metals on one substrate didn't: they were 0.44 eV off against 0.38, though 70% of those measured at 0.2 eV or more had the right sign. The works were compared with those of 62 pairs, mostly from liquid drops on ceramics or glass and then raised by 28% (the median by which the solid metals' calculated surface energies exceed their liquids' measured surface tensions), and were 0.76 J/m² too high on average, most of all on nitrides, SiC and diamond, and their differences were worse than predicting none (1.04 against 0.54 J/m²). The dipole is unchecked. Where two metals' barriers were calculated to differ by 0.65 eV or more, the measured difference was typically a third of that, so a ranking of metals is the calculation's, and may not hold in real contacts. The 25 electron barriers that were calculated at 0.6 eV or less, with 1.5 eV or more for holes, were 0.5 eV too low on average. About a fifth of the library was added after this comparison: most of its magnets, ordered alloys and semimetals, every crystal of over 24 atoms, and those with Pr, Nd or a noble gas. Eleven electron barriers with those metals, seven of them Cr's, were then 0.77 eV off, or 0.43 without Cr on BN, which was 2.2 eV too low. Three more were stopped unfinished.", "properties": {"electron barrier": {"bar": "missed, with an error in a change of substrate of 0.63 eV, against a bar of 0.40 and 1.31 for predicting no change", "least_change_taken_as_resolved": "0.65 eV"}, "hole barrier": {"bar": "missed, with an error in a change of substrate of 0.80 eV, against a bar of 0.40 and 1.71 for predicting no change", "least_change_taken_as_resolved": "0.8 eV"}}, "failed": {"a barrier's change between two metals on one substrate": "an error of 0.44 eV, against a bar of 0.40 and 0.38 for predicting no change", "work of separation": "an error in a change of 1.04 J/m², against a bar of 0.45 and 0.54 for predicting no change"}}, "known_limit": "Against measurements of liquid metals on crystals with a gap, this method's works of separation did worse than predicting no change. They are those of ideal, clean faces, and can be many times the measured ones, above all on diamond, SiC and nitrides. Our DFT code often warns that a k-mesh, which is shifted off Γ, lacks the crystal's symmetry. For 107 bulk crystals with that warning, the HSE06 gaps were within 0.1 eV of VASP's. Its effect on the slabs is untested.", "warnings": ["Nothing tests how far the two crystals would react in time, or whether this interface could be grown. Other faces, endings or oxygen contents can give very different values."], "caution": "Some of these results are doubtful; see the notes after them.", "substrate": {"formula": "SiC", "space_group": "F-43m", "lattice_lengths_A": [4.35, 4.35, 4.35], "face": "(110)", "cells_in_the_ending": 1, "outer_planes_before_relaxing": "SiC, SiC at 1.5 Å", "on_the_relaxed_bare_face": "each element's outermost atom lies at a depth of 0.0 Å for C and 0.2 Å for Si", "hse06_gap_eV": 2.22, "r2scan_rvv10_gap_without_spin_orbit_coupling_eV": 1.68, "spin_orbit_coupling_included": false, "bare_ionisation_energy_eV": 6.72, "bare_electron_affinity_eV": 4.49}, "film": {"formula": "K", "space_group": "Im-3m", "lattice_lengths_A": [5.304, 5.304, 5.304], "face": "(110)", "cells_in_the_ending": 1, "outer_planes_before_relaxing": "K, K at 3.8 Å", "note": "The lattice lengths are the unstrained crystal's, and the bare levels the strained film's.", "bare_work_function_eV": 2.37}, "fit": "2 cells of K(110) on 3 of SiC(110), with [001] along [1-1-2], in 40.1 Å² and 80 atoms; the film is strained by +0.4% and +0.4% in the plane and −0.2% along its normal", "values": {"electron_barrier_eV": 0.03, "hole_barrier_eV": 2.19, "work_of_separation_J_per_m2": 1.02, "shortest_distance_across_A": 2.77, "interface_dipole_eV": -2.16}, "standard_errors": {}, "definitions": {"electron_barrier_eV": "The substrate's conduction edge less the Fermi level.", "hole_barrier_eV": "The Fermi level less the substrate's valence edge.", "work_of_separation_J_per_m2": "The energy to part the interface into two relaxed slabs, with the film still strained.", "shortest_distance_across_A": "The shortest distance between an atom of the substrate and one of the film.", "interface_dipole_eV": "How far joining raises the film's levels against the substrate's, from where a common vacuum level puts them."}, "search": ["the learned potential PET-MAD, with D3's dispersion, relaxed 32 placings, and has a work of separation of 0.97 J/m² for this one", "SiC ends, before relaxing and in one cell of its face, in SiC, SiC at 1.5 Å"], "other_endings": [], "bonding": "shortest distance across 2.77 Å (K–C, the film's atom first); contacts within 1.17 times their covalent radii and 0.7 Å of both atoms' shortest: K–C 7.5 per nm² at 2.77–2.94 Å, K–Si 5.0 per nm² at 3.29–3.34 Å", "structure": {"cell_A": [[3.076, 4.35, 0.0], [-6.152, 4.35, 0.0], [0.0, 0.0, 44.8]], "symbols": "Si C Si C Si C Si C Si C Si C Si C Si C Si C Si C Si C Si C Si C Si C Si C Si C Si C Si C Si C Si C Si C Si C Si C Si C Si C Si C Si C Si C Si C Si C Si C Si C Si C Si C Si C Si C K K K K K K K K", "substrate_atoms": 72, "positions_from_the_learned_potential_A": [[-1.54, 6.3, 7.35], [-3.08, 5.48, 7.11], [-3.08, 4.35, 8.58], [-4.62, 3.29, 8.62], [-1.54, 6.52, 10.19], [-3.08, 5.43, 10.16], [-3.08, 4.35, 11.7], [-4.62, 3.27, 11.71], [-1.54, 6.53, 13.24], [-3.08, 5.44, 13.24], [-3.08, 4.35, 14.78], [-1.54, 7.61, 14.78], [-1.54, 6.53, 16.32], [-3.08, 5.44, 16.32], [-3.08, 4.35, 17.86], [-1.54, 7.61, 17.86], [-1.54, 6.53, 19.39], [-3.08, 5.44, 19.39], [-3.07, 4.35, 20.9], [-4.61, 3.27, 20.95], [-1.53, 6.55, 22.5], [-3.07, 5.47, 22.47], [-3.07, 4.16, 23.73], [-4.61, 3.31, 24.07], [-4.62, 6.3, 7.35], [-0.0, 1.13, 7.11], [-0.0, 0.0, 8.58], [1.54, 3.29, 8.62], [-4.62, 6.52, 10.19], [-0.0, 1.08, 10.16], [-0.0, 0.0, 11.7], [1.54, 3.27, 11.71], [-4.61, 6.53, 13.24], [0.0, 1.09, 13.24], [-6.15, 4.35, 14.78], [1.54, 3.26, 14.78], [1.54, 2.18, 16.32], [0.0, 1.09, 16.32], [-6.15, 4.35, 17.86], [1.54, 3.26, 17.86], [1.54, 2.18, 19.38], [-0.0, 1.09, 19.39], [-3.08, 8.7, 20.9], [1.54, 3.26, 20.94], [1.54, 2.18, 22.48], [-0.0, 1.11, 22.48], [-3.08, 8.49, 23.74], [1.54, 3.29, 24.02], [-1.54, 1.95, 7.35], [-0.0, 5.48, 7.11], [-0.0, 4.35, 8.58], [-1.54, 3.29, 8.62], [-1.54, 2.17, 10.19], [-0.0, 5.43, 10.16], [-0.0, 4.35, 11.7], [-1.54, 3.27, 11.71], [-1.54, 2.18, 13.24], [0.0, 5.44, 13.24], [0.0, 4.35, 14.78], [-1.54, 3.26, 14.78], [-1.54, 2.18, 16.32], [0.0, 5.44, 16.32], [0.0, 4.35, 17.86], [-1.54, 3.26, 17.86], [-1.54, 2.18, 19.39], [-0.0, 5.45, 19.39], [-0.0, 4.35, 20.9], [-1.54, 3.26, 20.95], [-1.54, 2.18, 22.5], [-0.01, 5.46, 22.49], [-0.01, 4.11, 23.72], [-1.55, 3.28, 24.05], [-2.29, 4.69, 37.69], [-0.75, 6.87, 33.95], [-2.26, 4.7, 30.21], [-0.0, 6.42, 26.27], [2.33, 4.69, 37.69], [0.79, 2.52, 33.95], [2.32, 4.69, 30.19], [-4.62, 6.24, 26.41]], "relaxed_positions_A": [[-1.54, 6.3, 7.35], [-3.08, 5.48, 7.11], [-3.08, 4.35, 8.58], [-4.62, 3.29, 8.62], [-1.54, 6.52, 10.19], [-3.08, 5.43, 10.16], [-3.08, 4.35, 11.7], [-4.62, 3.27, 11.71], [-1.54, 6.53, 13.24], [-3.08, 5.44, 13.24], [-3.08, 4.35, 14.78], [-1.54, 7.61, 14.78], [-1.54, 6.53, 16.32], [-3.08, 5.44, 16.32], [-3.08, 4.35, 17.86], [-1.54, 7.61, 17.86], [-1.54, 6.53, 19.4], [-3.08, 5.44, 19.39], [-3.07, 4.35, 20.92], [-4.61, 3.27, 20.95], [-1.54, 6.56, 22.53], [-3.07, 5.47, 22.47], [-3.07, 4.15, 23.76], [-4.61, 3.29, 24.08], [-4.62, 6.3, 7.35], [-0.0, 1.13, 7.11], [-0.0, 0.0, 8.58], [1.54, 3.29, 8.62], [-4.62, 6.52, 10.19], [-0.0, 1.08, 10.16], [-0.0, 0.0, 11.7], [1.54, 3.27, 11.71], [-4.61, 6.53, 13.24], [0.0, 1.09, 13.24], [-6.15, 4.35, 14.78], [1.54, 3.26, 14.78], [1.54, 2.18, 16.32], [0.0, 1.09, 16.32], [-6.15, 4.35, 17.86], [1.54, 3.26, 17.86], [1.54, 2.18, 19.4], [-0.0, 1.09, 19.39], [-3.08, 8.7, 20.92], [1.54, 3.26, 20.94], [1.54, 2.19, 22.51], [0.0, 1.1, 22.47], [-3.08, 8.49, 23.78], [1.54, 3.28, 24.04], [-1.54, 1.95, 7.35], [-0.0, 5.48, 7.11], [-0.0, 4.35, 8.58], [-1.54, 3.29, 8.62], [-1.54, 2.17, 10.19], [-0.0, 5.43, 10.16], [-0.0, 4.35, 11.7], [-1.54, 3.27, 11.71], [-1.54, 2.18, 13.24], [0.0, 5.44, 13.24], [0.0, 4.35, 14.78], [-1.54, 3.26, 14.78], [-1.54, 2.18, 16.32], [0.0, 5.44, 16.32], [0.0, 4.35, 17.86], [-1.54, 3.26, 17.86], [-1.54, 2.18, 19.4], [-0.0, 5.44, 19.39], [-0.0, 4.35, 20.92], [-1.54, 3.26, 20.94], [-1.54, 2.18, 22.52], [-0.01, 5.46, 22.48], [-0.01, 4.09, 23.72], [-1.54, 3.26, 24.07], [-2.28, 4.68, 37.75], [-0.75, 6.85, 34.01], [-2.22, 4.63, 30.2], [-0.0, 6.31, 26.22], [2.33, 4.68, 37.75], [0.79, 2.5, 34.01], [2.37, 4.62, 30.2], [-4.64, 6.15, 26.38]], "largest_force_eV_per_A": 0.046}, "notes_on_the_results": {"warnings": ["The slab of SiC carries a field, by which its levels are put 0.21 eV lower at the interface than in its middle. The values are less sure for that.", "Alone, the slab of SiC has states deep in its gap, as a face that isn't fully reconstructed does. Its bare levels, the dipole and the work may therefore be far from a real surface's, and so may the line-up where the crystals hardly bond."]}, "run_times": ["structure search with the learned potential PET-MAD and D3 (80 atoms): 207 s on 16 vCPUs (AMD EPYC).", "r²SCAN+rVV10 potentials and edges of a bulk crystal in our DFT code (2 atoms): 6 s on 16 vCPUs (Intel Xeon).", "HSE06 band edges of a bulk crystal in our DFT code (2 atoms): 8 s on 16 vCPUs (Intel Xeon).", "r²SCAN+rVV10 relaxation of a slab in our DFT code, 2 runs (72 to 80 atoms): 46 to 156 s each on 16 vCPUs (Intel Xeon).", "r²SCAN+rVV10 single point of a slab in our DFT code, 2 runs (72 to 80 atoms): 30 to 78 s each on 16 vCPUs (AMD EPYC, Intel Xeon).", "r²SCAN+rVV10 relaxation of a slab in our DFT code (8 atoms): 29 s on 16 vCPUs (Intel Xeon).", "r²SCAN+rVV10 single point of a slab in our DFT code (8 atoms): 45 s on 16 vCPUs (Intel Xeon)."]}